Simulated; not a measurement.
{"material": "amorphous Si₇₃Sc₁₉Ti₈ oxynitride with 6% N", "family": "silicate, aluminate and oxynitride glasses", "design": {"Al": 0, "Mg": 0, "Sr": 0, "La": 0, "Y": 0, "Sc": 19, "Ta": 0, "Ti": 8, "nitrogen": 6}, "nominal_atomic_percent": {"Si": 25.62, "Sc": 6.67, "Ti": 2.81, "O": 61.01, "N": 3.89}, "method": "One small cell of this glass, which a learned potential quenched from the melt. r²SCAN in the DFT code relaxed the atoms without spin, in a cell whose volume the potential had set, and HSE06 was run on the result. A gap lies between a cell's highest filled and lowest empty levels at Γ, so tail and defect states count. The formation energy is from the elements' crystals and O₂ and N₂ molecules, with no correction. The quench is many orders of magnitude faster than any real melt's, and the glass has no hydrogen or pores, so a deposited film may be denser or lighter. This composition may crystallise, unmix or lose nitrogen when it is really melted.", "check_against_measurements": "None of these values has been checked against measurements.", "atoms_in_the_cell": {"N": 3, "O": 47, "Sc": 5, "Si": 20, "Ti": 2}, "shows_crystalline_order": false, "formation_energy_ev_per_atom": -2.923, "r2scan_gap_ev": 3.114, "hse06_gap_ev": 4.304, "relaxation": {"converged": true, "steps": 7, "energy_change_ev": -0.1, "largest_force_left_ev_per_angstrom": 0.04}, "structure_from_the_learned_potential": {"cubic_cell_side_angstrom": 10.301, "positions_angstrom": {"N": [[7.946, 6.543, 1.352], [4.236, 8.31, 4.583], [4.401, 0.016, 2.514]], "O": [[1.12, 3.039, 2.546], [3.495, 5.455, 4.783], [7.994, 7.267, 4.887], [4.682, 2.762, 8.468], [5.267, 7.502, 9.561], [1.769, 0.624, 1.711], [7.775, 1.471, 9.895], [7.078, 1.66, 6.886], [1.599, 8.88, 7.484], [1.039, 1.038, 6.611], [8.604, 5.349, 6.357], [8.631, 0.073, 5.613], [3.521, 10.194, 6.258], [0.101, 0.975, 3.803], [0.875, 8.306, 4.355], [7.862, 9.849, 8.097], [6.123, 9.589, 6.096], [9.619, 1.617, 1.371], [4.5, 7.827, 7.153], [5.838, 1.667, 4.574], [5.634, 3.748, 6.166], [7.043, 7.145, 7.534], [9.599, 7.86, 6.696], [2.92, 0.764, 8.505], [0.548, 6.605, 8.488], [10.283, 5.353, 0.449], [8.886, 8.903, 2.48], [2.25, 6.667, 0.051], [6.982, 1.791, 2.033], [5.064, 5.391, 8.07], [3.49, 7.718, 2.329], [4.302, 3.109, 2.741], [7.596, 9.132, 0.217], [10.052, 7.924, 0.317], [3.036, 4.12, 6.942], [1.672, 6.453, 6.215], [3.914, 1.536, 0.412], [6.044, 8.07, 2.465], [8.208, 3.808, 0.941], [1.109, 4.195, 4.932], [9.603, 4.925, 2.958], [8.043, 3.118, 4.962], [5.579, 0.286, 9.154], [6.327, 5.435, 3.322], [1.952, 5.548, 2.804], [3.306, 9.247, 0.293], [5.031, 5.97, 1.275]], "Sc": [[4.129, 4.994, 2.901], [8.021, 5.136, 4.472], [9.868, 1.699, 5.509], [2.441, 7.308, 4.109], [9.357, 8.863, 4.346]], "Si": [[2.324, 4.985, 5.787], [5.504, 6.958, 8.069], [8.975, 5.159, 1.356], [0.817, 7.503, 7.191], [0.909, 4.439, 3.277], [3.277, 0.26, 1.237], [4.611, 9.001, 6.026], [4.645, 8.713, 3.046], [6.374, 6.512, 2.069], [4.305, 1.328, 9.142], [4.614, 3.995, 7.425], [0.66, 6.681, 10.084], [8.261, 6.907, 6.483], [8.156, 2.168, 0.997], [6.64, 2.582, 5.622], [0.585, 1.499, 2.363], [2.209, 0.093, 7.2], [7.388, 0.071, 6.664], [7.169, 0.015, 9.49], [8.618, 8.192, 1.088]], "Ti": [[5.339, 1.672, 2.838], [3.819, 7.485, 0.431]]}}, "structure_relaxed_by_dft": {"cubic_cell_side_angstrom": 10.301, "positions_angstrom": {"N": [[7.938, 6.552, 1.354], [4.253, 8.328, 4.563], [4.436, 0.04, 2.488]], "O": [[1.118, 3.024, 2.576], [3.514, 5.493, 4.772], [7.995, 7.238, 4.898], [4.668, 2.744, 8.436], [5.227, 7.501, 9.542], [1.78, 0.61, 1.746], [7.75, 1.483, 9.934], [7.091, 1.666, 6.899], [1.595, 8.863, 7.488], [1.044, 1.017, 6.598], [8.569, 5.307, 6.365], [8.629, 0.041, 5.636], [3.526, 10.172, 6.275], [0.093, 0.947, 3.817], [0.84, 8.258, 4.349], [7.852, 9.859, 8.125], [6.13, 9.584, 6.11], [9.634, 1.581, 1.379], [4.507, 7.801, 7.122], [5.828, 1.633, 4.617], [5.646, 3.74, 6.156], [7.045, 7.127, 7.541], [9.594, 7.817, 6.713], [2.89, 0.762, 8.503], [0.568, 6.555, 8.478], [10.282, 5.379, 0.454], [8.908, 8.903, 2.456], [2.221, 6.729, 0.067], [7.024, 1.794, 2.1], [5.06, 5.377, 8.057], [3.484, 7.807, 2.297], [4.34, 3.099, 2.734], [7.548, 9.15, 0.232], [10.002, 7.947, 0.251], [3.03, 4.109, 6.912], [1.692, 6.474, 6.202], [3.875, 1.569, 0.4], [6.064, 8.08, 2.473], [8.237, 3.8, 0.981], [1.121, 4.249, 4.915], [9.625, 4.951, 2.964], [8.04, 3.094, 4.95], [5.56, 0.308, 9.158], [6.344, 5.435, 3.322], [1.996, 5.53, 2.761], [3.318, 9.285, 0.26], [4.998, 6.01, 1.315]], "Sc": [[4.16, 4.976, 2.909], [8.041, 5.121, 4.477], [9.863, 1.649, 5.517], [2.448, 7.334, 4.054], [9.341, 8.834, 4.327]], "Si": [[2.349, 5.019, 5.77], [5.502, 6.944, 8.06], [8.973, 5.175, 1.362], [0.818, 7.485, 7.189], [0.935, 4.454, 3.263], [3.286, 0.284, 1.239], [4.616, 8.991, 6.02], [4.664, 8.738, 3.032], [6.365, 6.52, 2.079], [4.27, 1.33, 9.138], [4.606, 3.982, 7.401], [0.63, 6.706, 10.071], [8.26, 6.875, 6.488], [8.17, 2.159, 1.037], [6.65, 2.573, 5.634], [0.591, 1.488, 2.382], [2.208, 0.073, 7.195], [7.385, 0.078, 6.683], [7.144, 0.035, 9.502], [8.593, 8.208, 1.071]], "Ti": [[5.378, 1.672, 2.876], [3.787, 7.528, 0.412]]}}, "run_times": ["a learned potential's quench at 7 K/ps in LAMMPS, 4 melts to a run, 4 runs (399 atoms): 3,670 to 5,503 s each on 4 vCPUs (AMD EPYC).", "a learned potential's quench of 6 small cells in LAMMPS (80 atoms): 176 s on 4 vCPUs (AMD EPYC).", "r²SCAN relaxation, 6 runs (77 to 80 atoms): 37 to 107 s each on 16 vCPUs (AMD EPYC, Intel Xeon).", "r²SCAN single point, 6 runs (77 to 80 atoms): 6 to 16 s each on 16 vCPUs (AMD EPYC, Intel Xeon).", "HSE06 single point, 6 runs (77 to 80 atoms): 17 to 40 s each on 16 vCPUs (Intel Xeon)."]}